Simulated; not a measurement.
{"property": "local vibrational modes of a defect", "host": "monoclinic ZrO₂", "formula": "ZrO2", "defect": "C on a site of O paired with Sr on a site of Zr", "symbol": "C_O–Sr_Zr", "charge": "-2", "space_group_of_the_host": "P2_1/c", "series": ["Local modes of C on a site of O paired with another defect, in monoclinic ZrO₂", "Local modes of C_O–Sr_Zr in monoclinic ZrO₂, by charge", "Local modes of C_O–Sr_Zr(-2) across hosts"], "method": "Every value is calculated by DFT, and not measured, in the plane-wave PAW program VASP 6.6.1, and is in the meta-GGA r²SCAN unless it's under another method's name. The cell has 72 sites, on the lattice of r²SCAN in our DFT code, with one mean-value k-point, a cutoff of 500 eV and the PAW files C_GW_new, O_GW_new, Sr_sv_GW and Zr_sv_GW. Its charge has a uniform background, and its forces no correction for that. Each run began with a rough one in PBEsol, from neutral atoms, whose mismatch in charge can set off a BRMIX warning there. The form and spin that it starts from were the lowest at this charge in HSE06, in a search of many sites, shapes and spins in our DFT code, on an earlier build, in which this charge is stable for some Fermi levels. That leaves out states whose carrier spreads into the host's bands. Such a search misses a lower form in about 4% of cases. r²SCAN relaxed that start, and moved the light atom (C#1) by ±0.02 Å along three axes. The other force constants began as the perfect supercell's in r²SCAN, with guessed springs for new bonds. Those that a local mode needs were then calculated, by further moves along it, until at least 95% of it lay along calculated moves. That analysis is by our own code. To compare methods, the screened hybrid HSE06 and the GGAs PBEsol and RPBE were each set to relax the defect in that cell, and to move it there along the highest of those modes, up to three (only the highest of a degenerate set), allowing for a small change in their shape. All keep that one lattice. Each method's own would change its values. There is no dispersion term, spin–orbit coupling, temperature or zero-point expansion of the lattice.", "lab_check": "For modes of heavier atoms, r²SCAN passed a check against 45 measured lines in semiconductors, with none in an oxide. It found no mode for one. Its harmonic values of the rest were 2.0% off on average and 9% at worst, and its changes between defects in one host were 8% off, with the right sign in 269 of the 270 that were over 3%. HSE06 was about 2% off, and PBEsol and RPBE 3 to 4% too low. Over both H and heavier atoms, 45 isotope shifts were 4.6% off. Most of the measured lines were read in abstracts, reviews and tables, and no mode in a gap of the host's bands was among them.", "known_error": "In 95 defects in oxides, nitrides and other crystals with wide gaps, a cell of about twice this size changed local modes by 0.5% on average and 2.6% at most, but for one that relaxed otherwise. A 2×2×2 k-mesh changed those of about 120 defects by 0.2% on average and 3% at most. Harder PAW files at 950 eV changed 115 defects' modes by 0.5% on average and 7% at most. Moving every atom changed three defects' by at most 0.2%. A mode near a band's edge can count as local in one cell and not in another, and one can be missed if it's weakly localised, above all in a gap, or if it lies mostly on a displaced neighbour. Under 1,000 cm⁻¹ HSE06's values, which come from its forces, are now and then rough. ", "definitions": "A local mode here lies outside the perfect crystal's phonon bands (over 1% above their top, or in a gap and 2.5% clear of them), and has at least 30% of its kinetic energy on the light atoms and their neighbours. The defect's other atoms may have modes of their own, which are given apart, and only where they were calculated and lie over 2% above the bands. The point group is that of the atoms within about 3 Å of the defect, to 0.05 Å. Modes that it makes degenerate are given as one, at their mean, since the cell's shape and its k-points can split them, and can lower the point group too. Wavenumbers are harmonic unless they're called anharmonic, and are for each element's commonest isotope. Whether a mode shows in infrared absorption or Raman scattering isn't calculated. A light atom's force constants and own wavenumbers are with every other atom held, along its three principal axes, and aren't lines of a spectrum. Its quartiles are those of the wavenumbers among which its kinetic energy along that axis is shared once all atoms move. Inside the host's bands these are rough, since they rest mostly on the perfect crystal's force constants, and are no sharp lines. A small v is a vacancy.", "notes": ["In the search r²SCAN preferred a somewhat different structure, so in r²SCAN this one may be metastable."], "structure_in_r²SCAN": {"shape": "One C lies 0.78 Å from a 4-fold site of O, with 1 O at 1.54 Å, 3 Zr at 2.08 to 2.32 Å and 1 Sr at 2.53 Å. One Sr lies on a 7-fold site of Zr, with 6 O at 2.29 to 2.50 Å and 1 C at 2.53 Å. Those two atoms are 2.53 Å apart.", "point_group": "C1", "atoms_Å": {"C#1": "0.000 0.000 0.000", "O#2": "-1.329 0.431 -0.659", "Zr#3": "-0.978 1.052 1.507", "Zr#4": "-0.437 -1.435 -1.482", "Zr#5": "1.655 1.351 -0.895", "Sr#6": "1.290 -1.489 1.589"}, "largest_force_left_eV/Å": 0.005}, "electrons_in_r²SCAN": {"net_spin_μB": 0, "least_gap_within_one_spin_at_the_k_point_eV": 2.27, "energies_of_other_net_spins_above_it_unrelaxed_eV": {"2 μB": 2.12}}, "top_of_the_host's_phonon_bands_in_r²SCAN": "806 cm⁻¹, from the force constants of a perfect cell of 144 sites. Those lack the long-range field of the longest longitudinal optical waves, which may lie higher, or in a gap. Without that field a gap among the optical bands can also close, and a mode in it then isn't listed.", "local_modes": [{"r²SCAN_wavenumber_cm⁻¹": 877, "degeneracy": 1, "lies": "9% above the host's phonon bands", "motion": "C#1 moves to and fro between Zr#3 and Zr#4, lengthening one distance as it shortens the other: an asymmetric stretch.", "shares_of_its_kinetic_energy": {"C#1": 0.82, "Zr#3": 0.02}, "moves_for_a_longest_of_1": {"C#1": "0.24 -0.62 -0.74", "Zr#3": "-0.02 0.03 0.05", "Zr#4": "0.01 0.03 0.04"}, "changes_of_bonds_with_those_moves": {"C#1–Zr#3": 1.03, "C#1–Zr#4": -0.95}, "isotopes_in_r²SCAN": [{"change": "¹³C in place of ¹²C at C#1", "wavenumber_cm⁻¹": 850, "shift_cm⁻¹": -27.8}], "by_method_cm⁻¹": {"r²SCAN": 877, "HSE06": 881, "PBEsol": 859, "RPBE": 863}, "methods'_range_as_%_of_their_mean": 2.6}], "light_atoms_in_r²SCAN": [{"atom": "C#1", "neighbours_Å": {"O#2": 1.544, "Zr#3": 2.082, "Zr#4": 2.109, "Zr#5": 2.316, "Sr#6": 2.531}, "principal_axes": [{"axis": "-0.24 0.63 0.74", "force_constant_eV/Å²": 30.2, "own_wavenumber_cm⁻¹": 828, "quartiles_cm⁻¹": [880, 880, 880]}, {"axis": "0.94 -0.03 0.33", "force_constant_eV/Å²": 16.2, "own_wavenumber_cm⁻¹": 607, "quartiles_cm⁻¹": [400, 650, 760]}, {"axis": "-0.23 -0.78 0.58", "force_constant_eV/Å²": 10.9, "own_wavenumber_cm⁻¹": 496, "quartiles_cm⁻¹": [390, 490, 560]}]}], "bonds_by_method_Å": {"C#1–O#2": {"r²SCAN": 1.544, "HSE06": 1.53, "PBEsol": 1.523, "RPBE": 1.544}}, "host_crystal": {"primitive_cell_Å": ["5.1534 0.0000 -0.0098", "0.0000 5.2249 0.0000", "-0.8617 0.0000 5.2606"], "supercell_matrices": {"72 sites": [[-1, 1, 1], [-1, -1, 1], [1, 0, 2]]}}, "run_times": ["r²SCAN relaxation, force constants and local modes, in VASP, in the small cell (72 atoms): 1,863 s on 16 vCPUs (Intel Xeon).", "HSE06 relaxation and displacements, in VASP, in the small cell (72 atoms): 2,216 s on 32 vCPUs (Intel Xeon).", "PBEsol relaxation and displacements, in VASP, in the small cell (72 atoms): 431 s on 16 vCPUs (AMD EPYC).", "RPBE relaxation and displacements, in VASP, in the small cell (72 atoms): 537 s on 16 vCPUs (Intel Xeon).", "r²SCAN single point at another spin, in VASP, in the small cell (72 atoms): 202 s on 16 vCPUs (AMD EPYC)."]}